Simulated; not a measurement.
{"film": "amorphous In–Ga oxide (In:Ga = 2:1)", "defect": "one H in an oxygen vacancy", "series": "Single H atoms in oxygen vacancies in amorphous In–Ga oxide (In:Ga = 2:1), from site to site", "method": "Plane-wave PAW DFT in our DFT code, at the one k-point (¼, ¼, ¼) and at the film's own fixed lattice. r²SCAN found the structures, with the middle of a smooth cutoff at 330 eV in the searches and then at 540 eV. HSE06, DD-PBE0 and HISS are single points at those structures, at 510 eV. DD-PBE0 has 1/ε∞ = 0.259 of exact exchange, by the film's calculated ε∞, and HISS is a double range-separated hybrid. An even number of electrons was relaxed without spin, and then tested for a lower magnetic state in r²SCAN, but in the hybrids only at saddles with a narrow gap. \"HSE06, relaxed\" is no single point, but has each structure converged again in HSE06. At each charge DFT relaxed starting structures about the site, and for a full shell that stayed there a learned potential proposed more. The lowest form at the site was taken, which needn't be the lowest in the cell. Where hops were searched, it then settled, step by step, into any lower minimum that it reaches with its electrons kept, either over less than 0.2 eV or, if that minimum is no hop away, by a way no higher than its lowest hop. Values are for the settled form unless they say otherwise. Only forms with the H on metal were searched, and a hydroxyl beside trapped electrons may lie lower. Further electrons count as the defect's if a metal within 4.2 Å of the H has a good share of them, so their trap may be a new bond beside it. Some starts at −1 moved metals or an O by 1 to 3 Å to make room for one, and how fast such a form arises is unknown. The learned potential followed up only the first round of those starts, and only where that gave a new or lower form. A hop moves an O or H by over 1.5 Å to another site, or changes what an H is bonded to. It keeps any trapped electrons at every minimum and saddle on its way, and in r²SCAN has a barrier back of at least 0.15 eV. Its barrier is r²SCAN's highest saddle over the start, with no zero-point energy or correction for images. Where it has several, those within 0.1 eV of that one were tested too, and some lower ones, as where its prefactor is large. Its rate adds the waiting time over any of them that lengthens the wait by a quarter or more in some method. An untested one may still be the slowest. A rate is along that one way, and counts no time in any minimum but the start. A hop's end may fall further. A single hop may be undone, so these aren't the activation energies of diffusion. Climbing-image nudged elastic bands (NEBs) ran towards the likeliest neighbouring minima. A saddle was sought at each hump, and any that converged was relaxed down both sides, until saddles, or NEBs with no hump, joined the two ends, or a few rounds had run. The lowest hops found are given, with each sort of end in turn. Rates are from harmonic transition-state theory with quantum modes and no thermal expansion, times Skodje and Truhlar's tunnelling factor for a parabolic barrier. A prefactor is one saddle's rate divided by exp(−barrier/kT), so it includes the zero-point energy, which the barrier leaves out. Every method's rate has r²SCAN's prefactor, in which any other mode within 15 cm⁻¹ of zero counts as 15. The modes are the whole cell's, at the lower cutoff. Structures and charges are r²SCAN's. In, Ga and Zn count as bonded to O within 2.65, 2.35 and 2.5 Å, and to H within 2.45, 2.2 and 2.25. A bond to O is broken or made if it passes that by 0.15 Å on both sides. Coordinates are in Å from the O, the vacant site, the H or the middle of two H.", "film's_making": "The film is modelled by 8 cubic, periodic and stoichiometric cells of 180 atoms, with no surface and no hydrogen of their own. A learned potential cooled each from a melt, at 10 K/ps from 1,900 to 700 K, at no pressure. r²SCAN relaxed the cells to zero pressure, though a cube keeps a shear stress of about 1 GPa, and aged them: it put a vacancy (neutral, and +2) or a proton at each O, or a hydride beside each metal atom, relaxed, undid that and relaxed again, and kept any form that was over 0.04 eV lower with no O–O or metal–metal bond. A wider search can still find lower ones. A sputtered or ALD film isn't made so, and its structure may differ.", "known_errors": "At 34 sites r²SCAN's search was repeated with twice the effort and another seed. Of their 50 lowest barriers, 37 stayed within 0.05 eV. The rest moved by a median of 24%, and three several-fold, mostly as the defect began in another form. At the full cutoff and with opposite finite differences, 12 hops' r²SCAN prefactors moved by 0.08 of a decade (root mean square; 20%), but the harmonic approximation itself wasn't tested. Converged again in cells eight times as large, in r²SCAN at the lower cutoff, 61 barriers moved by 0.10 eV (root mean square; 12% of their mean), and most where the defect rearranges the film widely. Nine more had saddles whose filled level lay over r²SCAN's conduction edge or within 0.3 eV of it, and at least four of those ionised. Even with their electrons kept at the defect, the nine fell by 25% on average (17% in HSE06 at those structures), and two by over 75%. At the same structures, 31 r²SCAN barriers differed in VASP by 0.05 eV (root mean square; 6%). Against the RPA at the same structures, 36 barriers of defects with H were on average 12% lower in r²SCAN, and 7 to 8% in HSE06 and DD-PBE0, while HISS's scattered by 12%. For 24 of bare vacancies, the root mean square difference was 5% in HSE06 and DD-PBE0, 10% in r²SCAN and 14% in HISS.", "lab_check": "We found no measured barrier or rate that is known to be this defect's, so these values are unchecked. Models of films' anneals and transistors' drift that were built on like calculations have missed their tests against measurements.", "cell": {"atoms": "In48 Ga24 O108", "side_Å": 13.2, "film's_density_g/cm³": 6.44}, "site": "cell 5, site 170 (InGa2), an O that was chosen at random, apart from its cell's others", "charges": [{"charge": "+1", "start": {"vacant_O_site_in_the_perfect_film": {"its_metals_(and_how_many_O_each_has)": "Ga at 1.92 Å (5 O), Ga at 1.94 Å (4 O), In at 2.06 Å (5 O)", "Bader_charge_e": -1.29, "electron's_potential_energy_over_the_mean_at_O_eV": -0.23}, "hydrogen_is": "H on metal", "hydrogen": [{"nearest_O_Å": 2.385, "its_metals": "Ga at 1.65 Å (4 O), In at 2.18 Å (5 O)", "Bader_charge_e": -0.44}]}, "search": "56 relaxations at neighbouring places, 30 NEBs and 31 saddles", "ionising": "It can give electrons to the conduction band, as it becomes a hydroxyl. In r²SCAN the lowest such way found has its top 0.86 eV over the start. That is only an upper bound, and has no rate, since the band lies well over its true edge at this k-point.", "hops": [{"hop": "from H on metal to a hydroxyl", "saddles_on_the_way": 2, "H_moves_Å": [3.07], "film's_change": {"furthest_move": "In by 0.87 Å", "move_over_0.5_Å": "1 In and 2 O", "bonds_broken": "3 In–O and 1 Ga–O", "bonds_made": "2 In–O"}, "saddle": {"its_unstable_mode_moves_most": "H", "hydrogen": [{"nearest_O_Å": 1.568, "its_metals": "In at 1.74 Å (3 O)", "Bader_charge_e": -0.05}], "atoms_within_3.5_Å_of_the_moving_H_xyz": "H 0.00 0.00 0.00; O -1.00 -1.18 0.24; In 1.52 0.84 -0.10; Ga -1.80 -0.03 1.43; Ga -1.60 -1.70 -1.43; O -2.78 1.09 0.33; O 1.19 0.45 -2.75; O 1.78 -2.43 -0.43; O -1.68 -0.12 -2.55; Ga -0.53 1.21 -2.88; O 2.78 1.25 1.50; O -0.75 2.76 -1.91; Ga 1.43 -2.91 1.31", "imaginary_wavenumber_cm⁻¹": 454}, "end": {"hydrogen_is": "a hydroxyl", "hydrogen": [{"nearest_O_Å": 1.062, "next_O_Å": 1.42, "between_those_O_Å": 2.48, "nearest_O's_metals": "Ga at 1.83 Å (4 O), Ga at 1.98 Å (4 O)", "Bader_charge_e": 0.63}], "trapped_electrons": {"of_the_highest_filled_level": "In with 3 O has 28% (and gains 0.78 e), Ga with 4 O has 13% (and gains 0.34 e)", "closest_of_those_metals": "In–Ga at 2.93 Å, against 3.46 in the perfect film"}}, "end_over_the_start_eV": {"r²SCAN": -0.37, "HSE06": -0.54, "DD-PBE0": -0.54, "HISS": -0.5, "HSE06, relaxed": -0.52}, "barrier_eV": {"r²SCAN": 0.72, "HSE06": 0.56, "DD-PBE0": 0.55, "HISS": 0.46, "HSE06, relaxed": 0.59}, "barrier's_range_across_methods": {"eV": 0.26, "percent_of_their_mean": 44}, "repeats": [{"method": "r²SCAN in VASP 6.6.1, with its usual PAW potentials (In_d, Ga_d, Zn, O and H), at 600 eV and at the same k-point and structures. Where a filled level lies within 0.5 eV of the conduction edge, the lower of a singlet and a triplet is taken. A charged cell's PBEsol start warns of BRMIX, as it begins from neutral atoms.", "barrier_eV": 0.81}], "zero-point_change_eV": 0.0, "rates": {"100 °C": {"prefactor_THz": 5.0, "log10_of_the_rate_per_second": {"r²SCAN": 3.0, "HSE06": 5.2, "DD-PBE0": 5.2, "HISS": 6.5, "HSE06, relaxed": 4.7}, "range_in_decades": 3.4, "H's_rate_over_D's": 1.7}, "250 °C": {"prefactor_THz": 4.7, "log10_of_the_rate_per_second": {"r²SCAN": 5.8, "HSE06": 7.3, "DD-PBE0": 7.3, "HISS": 8.2, "HSE06, relaxed": 7.0}, "range_in_decades": 2.5, "H's_rate_over_D's": 1.5}, "400 °C": {"prefactor_THz": 4.5, "log10_of_the_rate_per_second": {"r²SCAN": 7.3, "HSE06": 8.5, "DD-PBE0": 8.5, "HISS": 9.2, "HSE06, relaxed": 8.2}, "range_in_decades": 1.9, "H's_rate_over_D's": 1.4}}}, {"hop": "from H on metal to a hydroxyl", "saddles_on_the_way": 2, "H_moves_Å": [2.63], "film's_change": {"furthest_move": "O by 1.60 Å", "move_over_0.5_Å": "3 O, 1 In and 1 Ga", "bonds_broken": "3 In–O and 1 Ga–O", "bonds_made": "3 In–O"}, "saddle": {"its_unstable_mode_moves_most": "H", "hydrogen": [{"nearest_O_Å": 1.472, "its_metals": "In at 1.89 Å (4 O)", "Bader_charge_e": 0.04}], "atoms_within_3.5_Å_of_the_moving_H_xyz": "H 0.00 0.00 0.00; O 0.66 1.06 -0.77; In -0.26 -1.87 -0.03; O 1.92 -1.52 -0.74; O -0.42 -1.29 -2.46; In 1.50 -0.11 -2.49; In 1.97 2.12 0.50; In -0.82 2.65 -0.97; O -1.96 2.22 0.72; O -2.31 1.11 -1.71; O 1.49 1.69 2.56; Ga 0.99 0.01 3.26; Ga -2.14 -0.45 -2.64; O -2.37 -2.51 0.19", "imaginary_wavenumber_cm⁻¹": 1144}, "end": {"hydrogen_is": "a hydroxyl", "hydrogen": [{"nearest_O_Å": 0.986, "next_O_Å": 2.55, "between_those_O_Å": 2.87, "nearest_O's_metals": "In at 2.17 Å (5 O), In at 2.25 Å (6 O), In at 2.34 Å (6 O)", "Bader_charge_e": 0.54}], "trapped_electrons": {"of_the_highest_filled_level": "In with 4 O has 25% (and gains 0.77 e)"}}, "end_over_the_start_eV": {"r²SCAN": 0.14, "HSE06": 0.15, "DD-PBE0": 0.19, "HISS": 0.33, "HSE06, relaxed": 0.15}, "barrier_eV": {"r²SCAN": 0.85, "HSE06": 0.9, "DD-PBE0": 0.91, "HISS": 0.98, "HSE06, relaxed": 0.94}, "barrier's_range_across_methods": {"eV": 0.13, "percent_of_their_mean": 14}, "zero-point_change_eV": -0.03, "rates": {"100 °C": {"prefactor_THz": 16.0, "log10_of_the_rate_per_second": {"r²SCAN": 1.7, "HSE06": 1.1, "DD-PBE0": 0.9, "HISS": -0.1, "HSE06, relaxed": 0.5}, "range_in_decades": 1.7, "H's_rate_over_D's": 3.3}, "250 °C": {"prefactor_THz": 7.6, "log10_of_the_rate_per_second": {"r²SCAN": 4.6, "HSE06": 4.2, "DD-PBE0": 4.1, "HISS": 3.4, "HSE06, relaxed": 3.8}, "range_in_decades": 1.2, "H's_rate_over_D's": 2.1}, "400 °C": {"prefactor_THz": 5.7, "log10_of_the_rate_per_second": {"r²SCAN": 6.4, "HSE06": 6.0, "DD-PBE0": 5.9, "HISS": 5.4, "HSE06, relaxed": 5.7}, "range_in_decades": 1.0, "H's_rate_over_D's": 1.8}}, "notes": ["At the end, in r²SCAN, the highest filled level lies over the conduction edge or within 0.3 eV of it, so in a larger cell the band may take its electrons."]}, {"hop": "H moves among the metals", "saddles_on_the_way": 2, "H_moves_Å": [5.12], "film's_change": {"furthest_move": "O by 1.55 Å", "move_over_0.5_Å": "3 O, 2 In and 1 Ga", "bonds_broken": "2 In–O and 1 Ga–O", "bonds_made": "2 In–O"}, "saddle": {"its_unstable_mode_moves_most": "H", "hydrogen": [{"nearest_O_Å": 2.094, "its_metals": "In at 1.80 Å (5 O), In at 1.92 Å (5 O)", "Bader_charge_e": -0.39}], "atoms_within_3.5_Å_of_the_moving_H_xyz": "H 0.00 0.00 0.00; In 1.30 -0.96 0.79; In -0.08 1.89 0.29; O -0.42 -1.81 -0.96; O -1.46 1.13 -1.15; O 1.70 1.09 1.24; In -0.59 -0.13 -2.61; O 0.18 -1.25 2.58; O -0.58 1.67 2.41; O 2.71 -1.57 -0.72; In -2.36 -2.24 -0.59; Ga -1.01 0.02 3.17; O 1.23 3.10 -0.80", "imaginary_wavenumber_cm⁻¹": 376}, "end": {"hydrogen_is": "H on metal", "hydrogen": [{"nearest_O_Å": 2.409, "its_metals": "In at 1.93 Å (6 O), In at 2.08 Å (5 O)", "Bader_charge_e": -0.44}]}, "end_over_the_start_eV": {"r²SCAN": 1.42, "HSE06": 1.38, "DD-PBE0": 1.37, "HISS": 1.27, "HSE06, relaxed": 1.41}, "barrier_eV": {"r²SCAN": 2.02, "HSE06": 1.91, "DD-PBE0": 1.9, "HISS": 1.75, "HSE06, relaxed": 1.93}, "barrier's_range_across_methods": {"eV": 0.27, "percent_of_their_mean": 14}, "zero-point_change_eV": 0.08, "rates": {"100 °C": {"prefactor_THz": 0.2, "log10_of_the_rate_per_second": {"r²SCAN": -15.9, "HSE06": -14.5, "DD-PBE0": -14.3, "HISS": -12.3, "HSE06, relaxed": -14.7}, "range_in_decades": 3.6, "H's_rate_over_D's": 1.3}, "250 °C": {"prefactor_THz": 0.32, "log10_of_the_rate_per_second": {"r²SCAN": -7.9, "HSE06": -6.9, "DD-PBE0": -6.8, "HISS": -5.3, "HSE06, relaxed": -7.1}, "range_in_decades": 2.6, "H's_rate_over_D's": 1.3}, "400 °C": {"prefactor_THz": 0.41, "log10_of_the_rate_per_second": {"r²SCAN": -3.5, "HSE06": -2.7, "DD-PBE0": -2.6, "HISS": -1.5, "HSE06, relaxed": -2.8}, "range_in_decades": 2.0, "H's_rate_over_D's": 1.3}}}]}], "note_on_the_runs": "A run of rough relaxations has up to four, with the time of all and the steps of the longest.", "run_times": ["rough r²SCAN relaxations of a search, in our DFT code, 18 runs (180 atoms): 295 to 677 s each on 8 vCPUs (AMD EPYC).", "rough r²SCAN bands, with their saddles and descents, in our DFT code, 30 runs (180 atoms): 106 to 2,366 s each on 8 vCPUs (AMD EPYC).", "r²SCAN saddle search and single point, in our DFT code, 4 runs (180 atoms): 224 to 627 s each on 8 vCPUs (AMD EPYC, Intel Xeon).", "single points in HSE06, DD-PBE0, HISS, with the search for lower states, in our DFT code, 2 runs (180 atoms): 48 to 63 s each on one H100.", "HSE06 saddle search and single point, in our DFT code, 2 runs (180 atoms): 35 to 42 s each on one H100.", "r²SCAN relaxation and single point, in our DFT code, 3 runs (180 atoms): 187 to 931 s each on 8 vCPUs (AMD EPYC, Intel Xeon).", "single points in HSE06, DD-PBE0, HISS, with the search for lower states, in our DFT code, 4 runs (180 atoms): 901 to 10,029 s each on 16 vCPUs (Intel Xeon).", "HSE06 relaxation and single point, in our DFT code, 2 runs (180 atoms): 390 to 466 s each on 16 vCPUs (AMD EPYC).", "the whole cell's rough r²SCAN force constants, by finite differences, in our DFT code, 4 runs (180 atoms): 14,243 to 17,625 s each on 4 vCPUs (AMD EPYC).", "HSE06 saddle search and single point, in our DFT code (180 atoms): 2,973 s on 16 vCPUs (Intel Xeon).", "HSE06 relaxation and single point, in our DFT code (180 atoms): 27 s on one H100."]}